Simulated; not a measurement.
{"series": "Adsorption of NbCl5 on α-Al₂O₃(0001)", "what_changes": "how the surface is ended", "about": "These values are gathered from the members' own records, and the series may have further members that aren't given here. A pair of members is compared in the methods that have both. The methods disagree on it if two put it in opposite orders, each by more than any stated margin, and it's otherwise too close to tell if one is within that margin. Signs are counted likewise. A percentage is null where the mean size is within the margin. Agreement between methods doesn't show that they're right.", "quantities": [{"quantity": "adsorption energy, in eV", "methods_and_checks": ["Plane-wave PAW DFT, with one adsorbate in a periodic slab's cell. A learned potential proposed the poses, r²SCAN+rVV10 relaxed the best, and the other functionals took its lowest structure, which they relaxed again on metals and left as it was elsewhere, so another form may be lower in them. Each value is for the lowest structure found in which the adsorbate stays whole, counted from the clean slab and the free adsorbate, and is negative for binding. A member that reacted in every start, or in effect in its lowest structure, is missing. Reactions weren't searched for and no barrier was calculated, so a member with no remark on a lower product may be only metastable too. Members can also differ in their cell, as each one's coverage shows, and unlike surfaces in their slab's thickness and in how fully they're ended."], "members": [{"member": "bare α-Al₂O₃(0001)", "note": "0.7 per nm²; Nb bonded to the surface's O at 2.13 Å; the search also met a lower product of a reaction, at -4.01 eV in r²SCAN+rVV10; its class is unchecked against measurements", "r²SCAN+rVV10": -3.01, "rev-vdW-DF2": -2.72, "RPBE-D3": -2.59, "HSE06-D3": -3.29, "ωB97M-V": -3.13}, {"member": "fluorinated α-Al₂O₃(0001), with 15.3 bridging F per nm²", "note": "0.7 per nm²; no bond to the surface; its class is unchecked against measurements", "r²SCAN+rVV10": -0.39, "rev-vdW-DF2": -0.31, "RPBE-D3": -0.39, "HSE06-D3": -0.58, "ωB97M-V": -0.44}, {"member": "hydroxylated α-Al₂O₃(0001), with 15.3 bridging OH per nm²", "note": "0.7 per nm²; Nb bonded to the surface's O at 1.84 Å, hydrogen-bonded, with 1 Al–O and 1 O–H bonds of the slab opened; its class is unchecked against measurements", "r²SCAN+rVV10": -1.6, "rev-vdW-DF2": -1.5, "RPBE-D3": -1.48, "HSE06-D3": -1.85, "ωB97M-V": -1.63}], "agreement": {"margin": 0.05, "all methods": {"on_each_member's_sign": {"agree": 3, "disagree": 0}, "on_each_pair's_order": {"agree": 3, "disagree": 0}}, "rev-vdW-DF2 against r²SCAN+rVV10": {"on_each_member's_sign": {"agree": 3, "disagree": 0}, "on_each_pair's_order": {"agree": 3, "disagree": 0}, "mean_difference": 0.157, "mean_absolute_difference_as_percent_of_the_mean_size": 9.4, "mean_absolute_difference_in_changes_between_members_as_percent_of_their_mean_size": 8.0}, "RPBE-D3 against r²SCAN+rVV10": {"on_each_member's_sign": {"agree": 3, "disagree": 0}, "on_each_pair's_order": {"agree": 3, "disagree": 0}, "mean_difference": 0.18, "mean_absolute_difference_as_percent_of_the_mean_size": 10.8, "mean_absolute_difference_in_changes_between_members_as_percent_of_their_mean_size": 16.0}, "HSE06-D3 against r²SCAN+rVV10": {"on_each_member's_sign": {"agree": 3, "disagree": 0}, "on_each_pair's_order": {"agree": 3, "disagree": 0}, "mean_difference": -0.24, "mean_absolute_difference_as_percent_of_the_mean_size": 14.4, "mean_absolute_difference_in_changes_between_members_as_percent_of_their_mean_size": 3.4}, "ωB97M-V against r²SCAN+rVV10": {"on_each_member's_sign": {"agree": 3, "disagree": 0}, "on_each_pair's_order": {"agree": 3, "disagree": 0}, "mean_difference": -0.0667, "mean_absolute_difference_as_percent_of_the_mean_size": 4.0, "mean_absolute_difference_in_changes_between_members_as_percent_of_their_mean_size": 3.4}}}]}